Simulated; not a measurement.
{"series": "Paramagnetic pairs with F on a site of O in anatase TiO₂, at the charge +1", "what_changes": "its partner (a small v is a vacancy)", "about": "These values are gathered from the members' own records, and the series may have further members that aren't given here. A pair of members is compared in the methods that have both. The methods disagree on it if two put it in opposite orders, each by more than any stated margin, and it's otherwise too close to tell if one is within that margin. Signs are counted likewise. A percentage is null where the mean size is within the margin. Agreement between methods doesn't show that they're right.", "quantities": [{"quantity": "the principal hyperfine coupling of ¹⁷O, for the shell and along the axis where it's largest in HSE06, in MHz", "methods_and_checks": ["These are calculated by DFT in VASP, in HSE06, a dielectric-dependent PBE0, r²SCAN and PBEsol, all at HSE06's static structure, with no spin–orbit coupling. Even in the hybrids, a small isotropic part can be off by tens of per cent or more for that reason, as each record's tests on radicals show. Each cell has one k-point. For the same spin density a coupling goes as 1/S. Against measured couplings, HSE06's median error in size was 7% for nuclei other than transition-metal guests' own, which passed our check, and 39% for those, which missed it: d³ and d⁵ ions were too small, and the d⁷ and d⁸ ions of Co, Ni and Cu too large."], "members": [{"member": "Al_Ti, S = 1/2", "note": "perhaps not the lowest state", "HSE06": -312.0, "DD-PBE0": -295.0, "r²SCAN": -345.0, "PBEsol": -226.0}, {"member": "N_O, S = 1/2", "note": "never the lowest charge", "HSE06": -22.9, "DD-PBE0": -23.2, "r²SCAN": -26.6, "PBEsol": -24.6}, {"member": "Y_Ti, S = 1/2", "note": "perhaps not the lowest state", "HSE06": -310.0, "DD-PBE0": -294.0, "r²SCAN": -346.0, "PBEsol": -233.0}], "agreement": {"margin": 1.0, "all methods": {"on_each_member's_sign": {"agree": 3, "disagree": 0}, "on_each_pair's_order": {"agree": 2, "disagree": 1}}, "DD-PBE0 against HSE06": {"on_each_member's_sign": {"agree": 3, "disagree": 0}, "on_each_pair's_order": {"agree": 2, "disagree": 0, "too_close_to_tell": 1}, "mean_difference": 10.9, "mean_absolute_difference_as_percent_of_the_mean_size": 5.2, "mean_absolute_difference_in_changes_between_members_as_percent_of_their_mean_size": 6.0}, "r²SCAN against HSE06": {"on_each_member's_sign": {"agree": 3, "disagree": 0}, "on_each_pair's_order": {"agree": 2, "disagree": 0, "too_close_to_tell": 1}, "mean_difference": -24.2, "mean_absolute_difference_as_percent_of_the_mean_size": 11.3, "mean_absolute_difference_in_changes_between_members_as_percent_of_their_mean_size": 11.2}, "PBEsol against HSE06": {"on_each_member's_sign": {"agree": 3, "disagree": 0}, "on_each_pair's_order": {"agree": 2, "disagree": 1}, "mean_difference": 53.8, "mean_absolute_difference_as_percent_of_the_mean_size": 25.5, "mean_absolute_difference_in_changes_between_members_as_percent_of_their_mean_size": 30.3}}}, {"quantity": "the principal hyperfine coupling of ⁴⁷Ti, for the shell and along the axis where it's largest in HSE06, in MHz", "methods_and_checks": ["These are calculated by DFT in VASP, in HSE06, a dielectric-dependent PBE0, r²SCAN and PBEsol, all at HSE06's static structure, with no spin–orbit coupling. Even in the hybrids, a small isotropic part can be off by tens of per cent or more for that reason, as each record's tests on radicals show. Each cell has one k-point. For the same spin density a coupling goes as 1/S. Against measured couplings, HSE06's median error in size was 7% for nuclei other than transition-metal guests' own, which passed our check, and 39% for those, which missed it: d³ and d⁵ ions were too small, and the d⁷ and d⁸ ions of Co, Ni and Cu too large."], "members": [{"member": "Al_Ti, S = 1/2", "note": "perhaps not the lowest state", "HSE06": 3.61, "DD-PBE0": 3.31, "r²SCAN": 5.41, "PBEsol": 3.01}, {"member": "N_O, S = 1/2", "note": "never the lowest charge", "HSE06": 5.9, "DD-PBE0": 5.71, "r²SCAN": 7.44, "PBEsol": 5.2}, {"member": "Y_Ti, S = 1/2", "note": "perhaps not the lowest state", "HSE06": 3.0, "DD-PBE0": 2.76, "r²SCAN": 4.27, "PBEsol": 2.54}], "agreement": {"margin": 1.0, "all methods": {"on_each_member's_sign": {"agree": 3, "disagree": 0}, "on_each_pair's_order": {"agree": 2, "disagree": 0, "too_close_to_tell": 1}}, "DD-PBE0 against HSE06": {"on_each_member's_sign": {"agree": 3, "disagree": 0}, "on_each_pair's_order": {"agree": 2, "disagree": 0, "too_close_to_tell": 1}, "mean_difference": -0.243, "mean_absolute_difference_as_percent_of_the_mean_size": 5.8, "mean_absolute_difference_in_changes_between_members_as_percent_of_their_mean_size": 3.8}, "r²SCAN against HSE06": {"on_each_member's_sign": {"agree": 3, "disagree": 0}, "on_each_pair's_order": {"agree": 2, "disagree": 0, "too_close_to_tell": 1}, "mean_difference": 1.54, "mean_absolute_difference_as_percent_of_the_mean_size": 36.9, "mean_absolute_difference_in_changes_between_members_as_percent_of_their_mean_size": 18.3}, "PBEsol against HSE06": {"on_each_member's_sign": {"agree": 3, "disagree": 0}, "on_each_pair's_order": {"agree": 2, "disagree": 0, "too_close_to_tell": 1}, "mean_difference": -0.587, "mean_absolute_difference_as_percent_of_the_mean_size": 14.1, "mean_absolute_difference_in_changes_between_members_as_percent_of_their_mean_size": 8.3}}}]}